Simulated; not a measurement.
{"material": "Pnma NiSi(011) on P-3m1 AgScSe₂(10-10)", "family": "metals on semiconductors and insulators", "design": {"substrate": "AgScSe2", "film": "NiSi", "fit": 1}, "method": "One abrupt interface between two stoichiometric slabs in vacuum, at 0 K, with the film strained to the substrate. Indices are on the axes of each space group's standard setting. Each crystal was relaxed beforehand in r²SCAN+rVV10 in VASP. The learned potential PET-MAD ranked its faces and endings, and with D3 chose the arrangement, and but for magnetic metals and some other magnets set the film's thinning and inner displacements and each slab's far face, which DFT holds as they are. r²SCAN+rVV10 in our DFT code (PAW, 480 eV, dipole correction) relaxed up to 6 Å on each side of the interface, and the same atoms of each slab alone, for up to three pairs of endings. The values are those of the pair with the highest work of separation less the cost of its two cuts, which is the potential's less what the bare slabs gain in DFT. Band edges are those of the unstrained bulk crystals in HSE06, plus any spin–orbit shift from r²SCAN in VASP, lined up by the atoms' potentials in each slab's middle, and followed to the interface along any field there.", "check_against_measurements": {"summary": "The barriers were compared with published measurements on 249 pairs, whatever face was measured and with a pair's two barriers related by its measured gap, and were 0.45 eV off for electrons and 0.53 for holes (root mean square), with the largest misses on wide gaps. Their differences between two substrates under one metal beat predicting none, though for electrons only narrowly without the gaps of over 5 eV, but those between two metals on one substrate didn't: they were 0.44 eV off against 0.38, though 70% of those measured at 0.2 eV or more had the right sign. The works were compared with those of 62 pairs, mostly from liquid drops on ceramics or glass and then raised by 28% (the median by which the solid metals' calculated surface energies exceed their liquids' measured surface tensions), and were 0.76 J/m² too high on average, most of all on nitrides, SiC and diamond, and their differences were worse than predicting none (1.04 against 0.54 J/m²). The dipole is unchecked. Where two metals' barriers were calculated to differ by 0.65 eV or more, the measured difference was typically a third of that, so a ranking of metals is the calculation's, and may not hold in real contacts. The 25 electron barriers that were calculated at 0.6 eV or less, with 1.5 eV or more for holes, were 0.5 eV too low on average. About a fifth of the library was added after this comparison: most of its magnets, ordered alloys and semimetals, every crystal of over 24 atoms, and those with Pr, Nd or a noble gas. Eleven electron barriers with those metals, seven of them Cr's, were then 0.77 eV off, or 0.43 without Cr on BN, which was 2.2 eV too low. Three more were stopped unfinished.", "properties": {"electron barrier": {"bar": "missed, with an error in a change of substrate of 0.63 eV, against a bar of 0.40 and 1.31 for predicting no change", "least_change_taken_as_resolved": "0.65 eV"}, "hole barrier": {"bar": "missed, with an error in a change of substrate of 0.80 eV, against a bar of 0.40 and 1.71 for predicting no change", "least_change_taken_as_resolved": "0.8 eV"}}, "failed": {"a barrier's change between two metals on one substrate": "an error of 0.44 eV, against a bar of 0.40 and 0.38 for predicting no change", "work of separation": "an error in a change of 1.04 J/m², against a bar of 0.45 and 0.54 for predicting no change"}}, "known_limit": "Against measurements of liquid metals on crystals with a gap, this method's works of separation did worse than predicting no change. They are those of ideal, clean faces, and can be many times the measured ones, above all on diamond, SiC and nitrides.", "warnings": ["Nothing tests how far the two crystals would react in time, or whether this interface could be grown. Other faces, endings or oxygen contents can give very different values."], "caution": "Some of these results are doubtful; see the notes after them.", "substrate": {"formula": "AgScSe2", "space_group": "P-3m1", "lattice_lengths_A": [3.885, 3.885, 6.591], "face": "(10-10)", "cells_in_the_ending": 1, "outer_planes_before_relaxing": "Se, AgSc at 1.1 Å, Se at 2.2 Å", "on_the_relaxed_bare_face": "each element's outermost atom lies at a depth of 0.0 Å for Se, 1.2 Å for Ag and 1.2 Å for Sc", "hse06_gap_eV": 1.35, "r2scan_rvv10_gap_without_spin_orbit_coupling_eV": 0.91, "spin_orbit_coupling_included": true, "bare_ionisation_energy_eV": 5.79, "bare_electron_affinity_eV": 4.44}, "film": {"formula": "NiSi", "space_group": "Pnma", "lattice_lengths_A": [5.109, 3.329, 5.567], "face": "(011)", "cells_in_the_ending": 1, "outer_planes_before_relaxing": "Si₂, Ni₂ at 0.8 Å, Ni₂ at 1.1 Å, Si₂ at 1.9 Å", "on_the_relaxed_bare_face": "each element's outermost atom lies at a depth of 0.0 Å for Si and 0.8 Å for Ni", "note": "The lattice lengths are the unstrained crystal's, and the bare levels the strained film's.", "bare_work_function_eV": 4.79}, "fit": "3 cells of NiSi(011) on 4 of AgScSe₂(10-10), with [01-1] along [0001], in 102.4 Å² and 232 atoms; the film is strained by +1.6% and +1.4% in the plane and −1.0% along its normal", "values": {"electron_barrier_eV": 0.82, "hole_barrier_eV": 0.53, "work_of_separation_J_per_m2": 1.25, "shortest_distance_across_A": 2.27, "interface_dipole_eV": -0.48}, "standard_errors": {}, "definitions": {"electron_barrier_eV": "The substrate's conduction edge less the Fermi level.", "hole_barrier_eV": "The Fermi level less the substrate's valence edge.", "work_of_separation_J_per_m2": "The energy to part the interface into two relaxed slabs, with the film still strained.", "shortest_distance_across_A": "The shortest distance between an atom of the substrate and one of the film.", "interface_dipole_eV": "How far joining raises the film's levels against the substrate's, from where a common vacuum level puts them."}, "search": ["the learned potential PET-MAD, with D3's dispersion, relaxed 32 placings, and has a work of separation of 1.35 J/m² for this one", "AgScSe₂ ends, before relaxing and in one cell of its face, in Se, AgSc at 1.1 Å, Se at 2.2 Å", "NiSi ends, before relaxing and in one cell of its face, in Si₂, Ni₂ at 0.8 Å, Ni₂ at 1.1 Å, Si₂ at 1.9 Å"], "other_endings": [], "bonding": "shortest distance across 2.27 Å (Si–Se, the film's atom first); contacts within 1.17 times their covalent radii and 0.7 Å of both atoms' shortest: Si–Se 2.9 per nm² at 2.27–2.57 Å, Ni–Se 2.0 per nm² at 2.48–2.56 Å, Si–Ag 5.9 per nm² at 2.52–2.96 Å, Ni–Ag 5.9 per nm² at 2.63–2.85 Å, Si–Sc 2.9 per nm² at 2.98–3.23 Å", "structure": {"cell_A": [[0.0, 6.591, 0.0], [-15.54, 0.0, 0.0], [0.0, 0.0, 50.4]], "symbols": "Se Ag Sc Se Se Ag Sc Se Se Ag Sc Se Se Ag Sc Se Se Ag Sc Se Se Ag Sc Se Se Ag Sc Se Se Ag Sc Se Se Ag Sc Se Se Ag Sc Se Se Ag Sc Se Se Ag Sc Se Se Ag Sc Se Se Ag Sc Se Se Ag Sc Se Se Ag Sc Se Se Ag Sc Se Se Ag Sc Se Se Ag Sc Se Se Ag Sc Se Se Ag Sc Se Se Ag Sc Se Se Ag Sc Se Se Ag Sc Se Se Ag Sc Se Se Ag Sc Se Se Ag Sc Se Se Ag Sc Se Si Si Ni Ni Ni Ni Si Si Si Si Ni Ni Ni Ni Si Si Si Si Ni Ni Ni Ni Si Si Si Si Ni Ni Ni Ni Si Si Si Si Ni Ni Ni Ni Si Si Si Si Ni Ni Ni Ni Si Si Si Si Ni Ni Ni Ni Si Si Si Si Ni Ni Ni Ni Si Si Si Si Ni Ni Ni Ni Si Si Si Si Ni Ni Ni Ni Si Si Si Si Ni Ni Ni Ni Si Si Si Si Ni Ni Ni Ni Si Si Si Si Ni Ni Ni Ni Si Si Si Si Ni Ni Ni Ni Si Si Si Si Ni Ni Ni Ni Si Si", "substrate_atoms": 112, "positions_from_the_learned_potential_A": [[-9.71, 1.6, 6.87], [-11.66, 6.53, 8.11], [-11.66, 2.93, 8.05], [-9.71, 4.68, 8.96], [-11.66, 1.69, 10.34], [-9.71, 6.48, 11.28], [-9.71, 3.29, 11.35], [-11.66, 4.83, 12.46], [-9.71, 1.76, 13.58], [-11.66, 0.0, 14.7], [-11.66, 3.3, 14.7], [-9.71, 4.83, 15.82], [-11.66, 1.76, 16.94], [-9.71, 0.0, 18.07], [-9.71, 3.3, 18.07], [-7.77, 4.83, 19.19], [-9.71, 1.76, 20.31], [-11.66, 0.0, 21.43], [-11.66, 3.3, 21.43], [-9.71, 4.83, 22.55], [-11.66, 1.76, 23.67], [-9.81, 0.05, 24.85], [-9.7, 3.31, 24.77], [-7.81, 4.93, 25.75], [-9.59, 1.82, 27.08], [-12.07, 0.51, 29.03], [-11.53, 3.33, 28.1], [-9.67, 5.03, 29.09], [-5.83, 1.6, 6.87], [-7.77, 6.53, 8.11], [-7.77, 2.93, 8.05], [-5.83, 4.68, 8.96], [-7.77, 1.69, 10.34], [-5.83, 6.48, 11.28], [-5.83, 3.29, 11.35], [-7.77, 4.83, 12.46], [-5.83, 1.76, 13.58], [-7.77, 0.0, 14.7], [-7.77, 3.3, 14.7], [-5.83, 4.83, 15.82], [-7.77, 1.76, 16.94], [-5.83, 0.0, 18.07], [-5.83, 3.3, 18.07], [-3.89, 4.83, 19.19], [-5.83, 1.76, 20.31], [-7.77, 0.0, 21.43], [-7.77, 3.3, 21.43], [-5.83, 4.83, 22.55], [-7.77, 1.76, 23.67], [-5.82, 0.11, 24.89], [-5.82, 3.35, 24.76], [-3.88, 4.94, 25.82], [-5.83, 2.0, 27.08], [-8.52, 0.96, 29.49], [-7.71, 3.57, 27.94], [-5.98, 5.52, 28.57], [-1.94, 1.6, 6.87], [-3.89, 6.53, 8.11], [-3.89, 2.93, 8.05], [-1.94, 4.68, 8.96], [-3.89, 1.69, 10.34], [-1.94, 6.48, 11.28], [-1.94, 3.29, 11.35], [-3.89, 4.83, 12.46], [-1.94, 1.76, 13.58], [-3.89, 0.0, 14.7], [-3.89, 3.3, 14.7], [-1.94, 4.83, 15.82], [-3.89, 1.76, 16.94], [-1.94, 0.0, 18.07], [-1.94, 3.3, 18.07], [-0.0, 4.83, 19.19], [-1.94, 1.76, 20.31], [-3.89, 0.0, 21.43], [-3.89, 3.3, 21.43], [-1.94, 4.83, 22.55], [-3.89, 1.76, 23.67], [-1.89, 0.1, 25.02], [-1.98, 3.33, 24.78], [-15.51, 4.8, 25.84], [-2.11, 1.94, 27.18], [-3.4, 0.9, 29.42], [-4.03, 3.64, 28.12], [-1.85, 5.3, 28.76], [-13.6, 1.6, 6.87], [-0.0, 6.53, 8.11], [-0.0, 2.93, 8.05], [-13.6, 4.68, 8.96], [-0.0, 1.69, 10.34], [-13.6, 6.48, 11.28], [-13.6, 3.29, 11.35], [-15.54, 4.83, 12.46], [-13.6, 1.76, 13.58], [-15.54, 0.0, 14.7], [-15.54, 3.3, 14.7], [-13.6, 4.83, 15.82], [-15.54, 1.76, 16.94], [-13.6, 0.0, 18.07], [-13.6, 3.3, 18.07], [-11.66, 4.83, 19.19], [-13.6, 1.76, 20.31], [-15.54, 0.0, 21.43], [-15.54, 3.3, 21.43], [-13.6, 4.83, 22.55], [-15.54, 1.76, 23.67], [-13.6, 6.59, 24.82], [-13.59, 3.3, 24.77], [-11.66, 4.82, 25.94], [-13.54, 1.7, 27.08], [-14.92, 0.45, 29.05], [-0.05, 3.34, 28.04], [-13.62, 4.62, 29.26], [-8.66, 1.8, 43.53], [-7.88, 5.1, 43.53], [-9.55, 6.42, 42.83], [-12.16, 3.13, 42.83], [-9.49, 3.76, 42.59], [-7.04, 0.47, 42.59], [-10.52, 1.81, 41.98], [-11.19, 5.1, 41.98], [-8.61, 0.39, 40.87], [-7.92, 3.68, 40.87], [-9.61, 5.02, 40.19], [-12.1, 1.73, 40.19], [-9.54, 2.3, 39.87], [-6.99, 5.59, 39.87], [-10.51, 0.35, 39.11], [-11.21, 3.64, 39.11], [-8.63, 5.36, 38.15], [-7.91, 2.07, 38.15], [-9.59, 3.38, 37.4], [-12.12, 0.09, 37.4], [-9.53, 0.67, 37.05], [-7.0, 3.97, 37.05], [-10.49, 5.29, 36.3], [-11.22, 1.99, 36.3], [-8.63, 3.71, 35.32], [-7.92, 0.43, 35.34], [-9.58, 1.77, 34.52], [-12.12, 5.05, 34.59], [-9.5, 5.64, 34.28], [-7.03, 2.33, 34.24], [-10.51, 3.7, 33.48], [-11.22, 0.37, 33.61], [-8.61, 2.27, 32.41], [-7.89, 5.5, 32.45], [-9.61, 0.29, 31.98], [-12.09, 3.54, 31.78], [-9.56, 4.16, 31.44], [-6.92, 0.94, 31.61], [-10.56, 2.09, 30.72], [-11.24, 5.56, 31.0], [-13.84, 1.8, 43.53], [-13.06, 5.1, 43.53], [-14.73, 6.42, 42.83], [-1.8, 3.13, 42.83], [-14.67, 3.76, 42.59], [-12.22, 0.47, 42.59], [-0.16, 1.81, 41.98], [-0.83, 5.1, 41.98], [-13.79, 0.39, 40.87], [-13.1, 3.68, 40.87], [-14.79, 5.02, 40.19], [-1.74, 1.73, 40.19], [-14.72, 2.3, 39.87], [-12.17, 5.59, 39.87], [-0.14, 0.35, 39.11], [-0.85, 3.64, 39.11], [-13.81, 5.36, 38.15], [-13.09, 2.07, 38.15], [-14.77, 3.38, 37.4], [-1.76, 0.09, 37.4], [-14.71, 0.67, 37.05], [-12.18, 3.97, 37.05], [-0.13, 5.29, 36.3], [-0.86, 1.99, 36.3], [-13.79, 3.72, 35.34], [-13.09, 0.44, 35.35], [-14.75, 1.79, 34.58], [-1.75, 5.04, 34.59], [-14.69, 5.66, 34.3], [-12.2, 2.34, 34.23], [-0.11, 3.7, 33.49], [-0.82, 0.38, 33.61], [-13.86, 2.2, 32.43], [-13.18, 5.46, 32.55], [-14.86, 0.22, 31.82], [-1.72, 3.52, 31.88], [-14.74, 4.14, 31.39], [-12.2, 0.88, 31.66], [-0.2, 2.13, 30.73], [-1.0, 5.48, 30.9], [-3.48, 1.8, 43.53], [-2.7, 5.1, 43.53], [-4.37, 6.42, 42.83], [-6.98, 3.13, 42.83], [-4.31, 3.76, 42.59], [-1.86, 0.47, 42.59], [-5.34, 1.81, 41.98], [-6.01, 5.1, 41.98], [-3.43, 0.39, 40.87], [-2.74, 3.68, 40.87], [-4.43, 5.02, 40.19], [-6.92, 1.73, 40.19], [-4.36, 2.3, 39.87], [-1.81, 5.59, 39.87], [-5.33, 0.35, 39.11], [-6.03, 3.64, 39.11], [-3.45, 5.36, 38.15], [-2.73, 2.07, 38.15], [-4.41, 3.38, 37.4], [-6.94, 0.09, 37.4], [-4.35, 0.67, 37.05], [-1.82, 3.97, 37.05], [-5.31, 5.29, 36.3], [-6.04, 1.99, 36.3], [-3.42, 3.71, 35.34], [-2.73, 0.41, 35.35], [-4.4, 1.76, 34.61], [-6.95, 5.06, 34.57], [-4.33, 5.62, 34.27], [-1.82, 2.33, 34.26], [-5.35, 3.67, 33.58], [-6.01, 0.38, 33.58], [-3.47, 2.24, 32.53], [-2.76, 5.49, 32.54], [-4.43, 0.27, 31.87], [-6.86, 3.55, 31.8], [-4.37, 4.18, 31.65], [-1.84, 0.91, 31.72], [-5.19, 2.21, 30.69], [-5.99, 5.53, 30.85]], "relaxed_positions_A": [[-9.71, 1.6, 6.87], [-11.66, 6.53, 8.11], [-11.66, 2.93, 8.05], [-9.71, 4.68, 8.96], [-11.66, 1.69, 10.34], [-9.71, 6.48, 11.28], [-9.71, 3.29, 11.35], [-11.66, 4.83, 12.46], [-9.71, 1.76, 13.58], [-11.66, 0.0, 14.7], [-11.66, 3.3, 14.7], [-9.71, 4.83, 15.82], [-11.66, 1.76, 16.94], [-9.71, 0.0, 18.07], [-9.71, 3.3, 18.07], [-7.77, 4.83, 19.19], [-9.71, 1.76, 20.31], [-11.66, 0.0, 21.43], [-11.66, 3.3, 21.43], [-9.71, 4.83, 22.55], [-11.66, 1.76, 23.67], [-9.8, 0.07, 24.88], [-9.7, 3.31, 24.74], [-7.81, 4.94, 25.74], [-9.58, 1.8, 27.09], [-12.09, 0.49, 29.06], [-11.52, 3.33, 28.06], [-9.66, 5.05, 29.07], [-5.83, 1.6, 6.87], [-7.77, 6.53, 8.11], [-7.77, 2.93, 8.05], [-5.83, 4.68, 8.96], [-7.77, 1.69, 10.34], [-5.83, 6.48, 11.28], [-5.83, 3.29, 11.35], [-7.77, 4.83, 12.46], [-5.83, 1.76, 13.58], [-7.77, 0.0, 14.7], [-7.77, 3.3, 14.7], [-5.83, 4.83, 15.82], [-7.77, 1.76, 16.94], [-5.83, 0.0, 18.07], [-5.83, 3.3, 18.07], [-3.89, 4.83, 19.19], [-5.83, 1.76, 20.31], [-7.77, 0.0, 21.43], [-7.77, 3.3, 21.43], [-5.83, 4.83, 22.55], [-7.77, 1.76, 23.67], [-5.82, 0.13, 24.95], [-5.82, 3.35, 24.74], [-3.87, 4.94, 25.8], [-5.83, 1.99, 27.07], [-8.49, 1.0, 29.53], [-7.72, 3.57, 27.92], [-5.93, 5.46, 28.59], [-1.94, 1.6, 6.87], [-3.89, 6.53, 8.11], [-3.89, 2.93, 8.05], [-1.94, 4.68, 8.96], [-3.89, 1.69, 10.34], [-1.94, 6.48, 11.28], [-1.94, 3.29, 11.35], [-3.89, 4.83, 12.46], [-1.94, 1.76, 13.58], [-3.89, 0.0, 14.7], [-3.89, 3.3, 14.7], [-1.94, 4.83, 15.82], [-3.89, 1.76, 16.94], [-1.94, 0.0, 18.07], [-1.94, 3.3, 18.07], [0.0, 4.83, 19.19], [-1.94, 1.76, 20.31], [-3.89, 0.0, 21.43], [-3.89, 3.3, 21.43], [-1.94, 4.83, 22.55], [-3.89, 1.76, 23.67], [-1.88, 0.11, 25.01], [-1.97, 3.33, 24.76], [-15.5, 4.81, 25.83], [-2.08, 1.91, 27.15], [-3.36, 0.92, 29.44], [-3.98, 3.6, 28.07], [-1.83, 5.28, 28.76], [-13.6, 1.6, 6.87], [-0.0, 6.53, 8.11], [-0.0, 2.93, 8.05], [-13.6, 4.68, 8.96], [-0.0, 1.69, 10.34], [-13.6, 6.48, 11.28], [-13.6, 3.29, 11.35], [-15.54, 4.83, 12.46], [-13.6, 1.76, 13.58], [-15.54, 0.0, 14.7], [-15.54, 3.3, 14.7], [-13.6, 4.83, 15.82], [-15.54, 1.76, 16.94], [-13.6, 0.0, 18.07], [-13.6, 3.3, 18.07], [-11.66, 4.83, 19.19], [-13.6, 1.76, 20.31], [-15.54, 0.0, 21.43], [-15.54, 3.3, 21.43], [-13.6, 4.83, 22.55], [-15.54, 1.76, 23.67], [-13.59, 6.6, 24.83], [-13.59, 3.3, 24.75], [-11.66, 4.82, 25.91], [-13.51, 1.7, 27.05], [-14.9, 0.43, 29.03], [-0.0, 3.31, 28.0], [-13.62, 4.55, 29.29], [-8.67, 1.83, 43.59], [-7.89, 5.13, 43.6], [-9.57, 6.45, 42.9], [-12.17, 3.16, 42.9], [-9.5, 3.79, 42.66], [-7.06, 0.5, 42.65], [-10.53, 1.84, 42.04], [-11.21, 5.13, 42.04], [-8.62, 0.42, 40.94], [-7.94, 3.71, 40.94], [-9.63, 5.05, 40.25], [-12.12, 1.76, 40.26], [-9.56, 2.33, 39.94], [-7.0, 5.62, 39.93], [-10.52, 0.38, 39.17], [-11.22, 3.67, 39.17], [-8.64, 5.39, 38.21], [-7.92, 2.1, 38.21], [-9.61, 3.41, 37.46], [-12.13, 0.12, 37.47], [-9.55, 0.7, 37.11], [-7.02, 4.0, 37.11], [-10.51, 5.32, 36.36], [-11.24, 2.02, 36.36], [-8.64, 3.72, 35.36], [-7.93, 0.43, 35.38], [-9.59, 1.77, 34.54], [-12.14, 5.06, 34.64], [-9.53, 5.64, 34.32], [-7.03, 2.35, 34.29], [-10.54, 3.7, 33.51], [-11.25, 0.38, 33.63], [-8.61, 2.27, 32.43], [-7.89, 5.5, 32.48], [-9.61, 0.3, 32.05], [-12.12, 3.54, 31.82], [-9.56, 4.18, 31.48], [-6.91, 0.93, 31.64], [-10.57, 2.11, 30.75], [-11.25, 5.58, 31.02], [-13.85, 1.83, 43.59], [-13.07, 5.13, 43.6], [-14.75, 6.45, 42.9], [-1.81, 3.16, 42.9], [-14.68, 3.79, 42.66], [-12.24, 0.5, 42.65], [-0.17, 1.84, 42.04], [-0.85, 5.13, 42.04], [-13.8, 0.42, 40.94], [-13.12, 3.71, 40.94], [-14.81, 5.05, 40.25], [-1.76, 1.76, 40.26], [-14.74, 2.33, 39.94], [-12.18, 5.62, 39.93], [-0.16, 0.38, 39.17], [-0.86, 3.67, 39.17], [-13.82, 5.39, 38.21], [-13.1, 2.1, 38.21], [-14.79, 3.41, 37.46], [-1.77, 0.12, 37.47], [-14.73, 0.7, 37.11], [-12.2, 4.0, 37.11], [-0.15, 5.32, 36.36], [-0.88, 2.02, 36.36], [-13.81, 3.74, 35.39], [-13.1, 0.45, 35.39], [-14.77, 1.8, 34.63], [-1.76, 5.07, 34.63], [-14.72, 5.68, 34.35], [-12.21, 2.36, 34.29], [-0.14, 3.72, 33.54], [-0.84, 0.41, 33.63], [-13.89, 2.2, 32.47], [-13.2, 5.48, 32.57], [-14.9, 0.21, 31.84], [-1.73, 3.49, 31.9], [-14.76, 4.12, 31.45], [-12.22, 0.9, 31.68], [-0.21, 2.1, 30.72], [-1.01, 5.43, 30.91], [-3.49, 1.83, 43.59], [-2.71, 5.13, 43.6], [-4.39, 6.45, 42.9], [-6.99, 3.16, 42.9], [-4.32, 3.79, 42.66], [-1.88, 0.5, 42.65], [-5.35, 1.84, 42.04], [-6.03, 5.13, 42.04], [-3.44, 0.42, 40.94], [-2.76, 3.71, 40.94], [-4.44, 5.05, 40.25], [-6.94, 1.76, 40.26], [-4.38, 2.33, 39.94], [-1.82, 5.62, 39.93], [-5.34, 0.38, 39.17], [-6.04, 3.67, 39.17], [-3.46, 5.39, 38.21], [-2.74, 2.1, 38.21], [-4.43, 3.41, 37.46], [-6.95, 0.12, 37.47], [-4.37, 0.7, 37.11], [-1.84, 4.0, 37.11], [-5.33, 5.32, 36.36], [-6.06, 2.02, 36.36], [-3.44, 3.74, 35.39], [-2.74, 0.44, 35.4], [-4.42, 1.78, 34.68], [-6.96, 5.06, 34.61], [-4.35, 5.64, 34.33], [-1.83, 2.36, 34.33], [-5.37, 3.69, 33.6], [-6.01, 0.4, 33.61], [-3.48, 2.21, 32.58], [-2.77, 5.47, 32.57], [-4.44, 0.24, 31.89], [-6.86, 3.55, 31.8], [-4.37, 4.14, 31.67], [-1.85, 0.87, 31.71], [-5.2, 2.19, 30.7], [-5.99, 5.51, 30.86]], "largest_force_eV_per_A": 0.02}, "notes_on_the_results": {"warnings": ["The joined cell has rearranged, moving an atom of Ag in AgScSe₂ by 1.8 Å, and another search could end elsewhere."]}, "run_times": ["structure search with the learned potential PET-MAD and D3 (232 atoms): 555 s on 16 vCPUs (AMD EPYC).", "r²SCAN+rVV10 potentials and edges of a bulk crystal in our DFT code (4 atoms): 3 s on 16 vCPUs (AMD EPYC).", "HSE06 band edges of a bulk crystal in our DFT code (4 atoms): 14 s on 16 vCPUs (AMD EPYC).", "r²SCAN+rVV10 relaxation of a slab in our DFT code, 3 runs (112 to 232 atoms): 276 to 2,446 s each on 16 vCPUs (Intel Xeon).", "r²SCAN+rVV10 single point of a slab in our DFT code (232 atoms): 615 s on 60 vCPUs (AMD EPYC).", "r²SCAN+rVV10 single point of a slab in our DFT code, 2 runs (112 to 120 atoms): 135 to 258 s each on 16 vCPUs (AMD EPYC, Intel Xeon)."]}